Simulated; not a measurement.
{"formula": "FrY(CO3)2", "space_group": "C2/c", "property": "effective masses", "method": {"name": "r²SCAN without spin–orbit coupling or phonons, as the bare bands' conductivity masses, averaged over each edge's carriers at 300 K", "program": "The DFT code and BoltzTraP2 26.3.1"}, "notes": ["A carrier's mass is the harmonic mean over directions.", "The distance to the next band is the least at one k-point, among the states within 0.1 eV of the edge.", "Spin–orbit coupling on its heavy atoms can change the masses markedly.", "Coordinates of k are in the reciprocal axes of the conventional cell.", "The remaining notes are on the crystal's structure and ground state.", "Nearly all the compounds of Fr from which the hull is built are copies of like elements' compounds, so a missing competing phase is likelier than usual.", "The gap in r²SCAN is typically 20 to 30% too narrow, by our tests."], "caution": "Some of these results are doubtful; see the notes after them.", "values": {"electron_mass_mₑ": 1.1, "electron_masses_by_direction_mₑ": {"at 7° from a": 0.86, "along b": 1.1, "at 7° from the normal to the ab plane": 1.7}, "electron_density_of_states_mass_mₑ": 1.1, "effective_density_of_conduction_states_at_300_K_per_cm3": 3.1e+19, "conduction_bottom_at": "zone-boundary point k = (0, 1, 0)", "distance_to_the_next_conduction_band_eV": 0.25, "hole_mass_mₑ": 3.0, "hole_masses_by_direction_mₑ": {"at 17° from [101]": 1.5, "along b": 4.2, "at 5° from [10−1]": 16}, "hole_density_of_states_mass_mₑ": 4.8, "effective_density_of_valence_states_at_300_K_per_cm3": 2.7e+20, "valence_top_at": "zone-boundary point k = (0, 1, 0)", "distance_to_the_next_valence_band_eV": 0.19}, "structure": {"cell": {"a": 9.121, "b": 9.204, "c": 7.478, "beta": 111.34}, "sites": [["Fr", "4e", 0, 0.0926, 0.25], ["Y", "4e", 0, 0.591, 0.25], ["C", "8f", 0.2167, 0.3674, 0.2298], ["O", "8f", 0.0843, 0.3784, 0.0838], ["O", "8f", 0.1789, 0.2259, 0.7627], ["O", "8f", 0.2335, 0.4571, 0.3676]], "relaxed_in": "r²SCAN", "starting_structure": "a guess, made by putting other elements into another crystal's structure, with its cell estimated from like compounds, by learned potentials and a fit to DFT's volumes"}, "ground_state": {"method": "r²SCAN", "program": "dft", "energy_above_hull_meV_per_atom": 0, "magnetic_order": "none"}, "notes_on_the_results": {"on_the_method": {"known_error": "We have no test on bands as narrow as its holes', whose masses depend strongly on the functional, and whose real carriers often hop as small polarons, while in our tests the electrons' masses of 12 semiconductors were 8% off HSE06's."}}, "run_times": {"this_property": ["r²SCAN single point with band energies, 5 runs (20 atoms, 36 k-points): from 9 s (bands at 57 k-points) to 63 s (bands at 320 k-points) on 16 vCPUs (Intel Xeon), summing to 3.0 min.", "BoltzTraP2, band interpolation and Boltzmann transport (20 atoms, 6 bands, 575 irreducible k-points): 5 s on 4 vCPUs (AMD EPYC).", "Together these used 49 vCPU-minutes."]}}